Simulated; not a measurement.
{"property": "nucleation of a metal on a surface: a small cluster, flat against heaped", "metal": "Zn", "atoms": 5, "substrate": "bare AlN(10-10)", "series": ["Zn clusters on bare AlN(10-10), by the number of atoms", "Clusters of 5 atoms on bare AlN(10-10), by the metal", "Clusters of 5 Zn atoms, by the substrate"], "slab": "The slab was cut from the bulk crystal, with 4 bilayers and a bare, relaxed back. The lowest 2 are held. Its cell has 96 atoms.", "method": "Plane-wave PAW DFT, with a dipole correction, a 2×2 k-mesh and 0.03 eV of Gaussian smearing, from which the energies are extrapolated to none. r²SCAN+rVV10 (cutoff 510 eV) chose the structures. PBEsol (510 eV) and rev-vdW-DF2 (510 eV) relaxed those again wherever they give a value, with no wider search. All are on r²SCAN+rVV10's lattice. In the DFT code each final energy had a search for lower electronic states with collinear spins, which doesn't try every magnetic order. There is no spin–orbit, zero-point or thermal term, and no vibrations were calculated. The free atom is in each method's lowest state, which needn't be the real atom's.", "search": "The learned potentials PET-MAD-S v1.6.0 and PET-OMat-S v1.0.0 (with D3) and a third one relaxed 470 random, grown and altered starts, and any that split or came within 4.3 Å of its periodic image was dropped. r²SCAN+rVV10 at 450 eV on a 1×1 k-mesh shifted off Γ began to relax 22 of their low structures, and went on with 3, of which 3 had the full settings. A potential also chose some of the relaxations' steps, but every structure here ends on DFT's own forces (at most 0.06 eV/Å, or 0.08 in the other relaxed methods).", "definitions": "A cluster is heaped if an atom sits on top of others, or stands over 1.2 Å above one and clearly further from the slab, so an upright one counts. Any other is called flat, and can be tilted, puckered or even three-dimensional. Either may be a saddle. One under which a bond of the slab has parted counts apart, as reacted. Reactions, alloying and defects weren't searched for. But for their difference, the energies are of the lower of flat and heaped, and a positive binding is a gain.", "known_errors": "This method missed our own marks against measurements. In r²SCAN+rVV10, dimers' binding on metals had a median error of 47% (0.09 eV; always guessing the measured median gives 34%), too strong in 6 of 14, with the right sign in 10 of 11 changes over 0.1 eV. Lone atoms' binding, nearly all on metals, had a median error of 26% (0.53 eV; always guessing the measured median gives 15%), too strong in 21 of 26, with the right sign in 48 of 62 changes over 0.1 eV. Whether the flat cluster of six is the lower gave the observed wetting in 50 of 59 pairs, and wrongly said 'wets' in 9 and 'does not wet' in 0, while guessing that metals alone are wetted gets 50. No nitride, silica or passivated face was among these. A search of twice the effort from another seed, on 25 random pairs of this sort, ended over 0.1 eV lower for 8 of 129 structures and as much higher for 1 (by at most 1.2 eV, or 11% of that one's binding against free atoms). It found 6 forms that the first hadn't, and missed 3. With a denser mesh (and a metal one layer thicker) or a wider sheet, the binding per atom of 12 clusters of four against free atoms moved by at most 0.09 eV (2%). Heaped less flat moved by at most 0.11 eV (10% of its mean size), but for one case whose new search missed the lowest heap, by 2.0 eV.", "energies_eV": {"heaped less flat, for the whole cluster (positive if flat is lower)": {"r²SCAN+rVV10": 0.71, "PBEsol": 0.55, "rev-vdW-DF2": 0.35}, "binding per atom, against lone adatoms": {"r²SCAN+rVV10": 0.25, "PBEsol": 0.25, "rev-vdW-DF2": 0.13}, "binding of the last atom, against a lone adatom": {"r²SCAN+rVV10": 0.89, "PBEsol": 0.83}, "energy per atom over the bulk metal": {"r²SCAN+rVV10": 0.36, "PBEsol": 0.36, "rev-vdW-DF2": 0.23}, "binding per atom, against free atoms": {"r²SCAN+rVV10": 1.33, "PBEsol": 1.22, "rev-vdW-DF2": 0.88}, "binding against two clusters, of 3 and 2 atoms": {"r²SCAN+rVV10": 1.16, "PBEsol": 1.09, "rev-vdW-DF2": 0.6}}, "agreement_on_the_sign": {"heaped less flat, for the whole cluster (positive if flat is lower)": "all 3 methods agree", "binding per atom, against lone adatoms": "all 3 methods agree"}, "structures_in_r²SCAN+rVV10": {"surface_cell_ang": [[10.56, 0.0], [-4.69, 8.77]], "flat": {"shape": "planar", "raised_atoms": 0, "distances_between_neighbours_ang": [2.38, 2.4, 2.42, 2.45, 2.56], "each_atom's_nearest_in_the_slab_ang": ["N 2.05", "Al 2.69, Al 2.71", "N 2.19, Al 2.47", "N 1.97", "N 2.00"], "heights_over_the_clean_slab's_highest_atom_but_H_ang": [1.94, 2.28, 1.77, 1.78, 1.85], "largest_move_of_a_slab_atom_but_H_ang": 0.32, "bader_charge_e": 0.08, "atoms'_Hirshfeld_moments_muB": [0.0, 0.0, 0.0, 0.0, 0.0], "moment_of_the_cell_muB": 0.0, "highest_filled_and_lowest_empty_level_on_the_mesh_from_the_vacuum_eV": [-4.32, -3.35], "binding_within_the_cluster_lifted_off_and_frozen_eV": 0.58, "binding_of_that_frozen_cluster_to_the_slab_eV": 6.07, "distance_to_its_periodic_image_ang": 4.5, "atoms_from_its_middle_ang": ["Zn -0.07 2.10 0.01", "Zn 0.28 -0.27 0.35", "Zn -2.50 2.24 -0.15", "Zn -0.01 -2.58 -0.14", "Zn 2.30 -1.49 -0.07"], "nearest_slab_atoms_ang": ["N 0.18 -3.48 -1.89", "N 2.91 -2.04 -1.90", "N 0.54 2.38 -1.93", "N -2.17 0.95 -1.89", "Al -3.66 3.65 -1.82", "Al 1.38 0.73 -1.88", "Al -1.26 -0.66 -1.84", "Al 1.24 -2.22 -2.79", "Al -1.10 2.16 -2.79", "N -2.01 3.84 -2.80", "Al -1.49 -3.68 -2.70", "N 0.36 -0.56 -2.83", "Al 4.01 -0.74 -2.70", "Al -3.83 0.72 -2.69", "Al 3.74 -3.63 -2.12"]}, "heaped": {"shape": "three-dimensional", "raised_atoms": 1, "distances_between_neighbours_ang": [2.38, 2.56, 2.62, 2.62, 2.8, 2.82, 2.86], "each_atom's_nearest_in_the_slab_ang": ["N 2.05", "Al 2.82, Al 2.91, N 3.19", "Al 4.37", "N 2.00", "N 2.07"], "heights_over_the_clean_slab's_highest_atom_but_H_ang": [1.72, 2.4, 3.88, 1.71, 1.7], "largest_move_of_a_slab_atom_but_H_ang": 0.34, "bader_charge_e": 0.06, "atoms'_Hirshfeld_moments_muB": [0.0, 0.0, 0.0, 0.0, 0.0], "moment_of_the_cell_muB": 0.0, "highest_filled_and_lowest_empty_level_on_the_mesh_from_the_vacuum_eV": [-4.91, -3.4], "binding_within_the_cluster_lifted_off_and_frozen_eV": 1.54, "binding_of_that_frozen_cluster_to_the_slab_eV": 4.4, "distance_to_its_periodic_image_ang": 5.0, "atoms_from_its_middle_ang": ["Zn -0.66 -2.08 -0.56", "Zn -0.60 0.63 0.12", "Zn 0.34 -0.98 1.60", "Zn 1.70 -0.93 -0.57", "Zn -0.78 3.36 -0.58"], "nearest_slab_atoms_ang": ["N 2.37 -1.83 -2.23", "N -0.34 -3.27 -2.21", "N 0.01 2.58 -2.33", "Al -1.44 5.30 -2.18", "Al -1.84 -0.41 -2.29", "Al 0.84 0.95 -2.28", "Al -1.64 2.37 -3.16", "Al 0.74 -2.01 -3.14", "Al 3.47 -0.56 -3.07", "Al -2.03 -3.47 -3.05", "Al 1.12 3.85 -3.08", "N -0.17 -0.35 -3.19", "N -2.51 4.07 -3.17", "N -2.70 1.17 -2.32", "N 2.54 1.10 -3.11", "N -2.89 -1.78 -3.09"]}}, "lone_adatom": {"binding_against_the_free_atom_eV": {"r²SCAN+rVV10": 1.08, "PBEsol": 0.97, "rev-vdW-DF2": 0.75}, "in_r²SCAN+rVV10": {"each_atom's_nearest_in_the_slab_ang": ["N 2.07"], "heights_over_the_clean_slab's_highest_atom_but_H_ang": [1.65], "largest_move_of_a_slab_atom_but_H_ang": 0.24, "bader_charge_e": -0.03, "atoms'_Hirshfeld_moments_muB": [0.0], "moment_of_the_cell_muB": 0.0, "highest_filled_and_lowest_empty_level_on_the_mesh_from_the_vacuum_eV": [-5.11, -2.68]}}, "free_atom's_unpaired_electrons": {"r²SCAN+rVV10": 0.0, "PBEsol": 0.0, "rev-vdW-DF2": 0.0, "HSE06+D3(BJ)": 0.0}, "bulk_metal_cohesive_energy_eV": {"r²SCAN+rVV10": 1.69, "PBEsol": 1.58, "rev-vdW-DF2": 1.1}, "clean_slab_in_r²SCAN+rVV10": {"band_edges_from_the_vacuum_on_a_2x2_mesh_through_Gamma_eV": [-5.83, -2.68]}, "other_runs": "Those of the lone adatom, the clean slab and the other references are in this pair's record of two atoms, and each smaller cluster's in its own.", "run_times": ["relaxations with a learned potential, and not DFT, 5 runs (101 atoms): 1 to 16 s each on one shared H100.", "search for a cluster's structures on the learned potential PET-MAD-S v1.6.0 (101 atoms): 424 s on 8 vCPUs (Intel Xeon).", "search for a cluster's structures on the learned potential PET-OMat-S v1.0.0 (101 atoms): 304 s on 8 vCPUs (Intel Xeon).", "r²SCAN+rVV10 points of a first look at a cluster, in the DFT code, 9 runs (101 atoms): 58 to 243 s each on 8 vCPUs (AMD EPYC, AMD EPYC 9755, Intel Xeon).", "r²SCAN+rVV10 points of a first look at a cluster (first steps chosen on PET-MAD-S v1.6.0, corrected to them), in the DFT code, 7 runs (101 atoms): 95 to 168 s each on 8 vCPUs (AMD EPYC, AMD EPYC 9755, Intel Xeon).", "r²SCAN+rVV10 points of a first look at a cluster (first steps chosen on PET-OMat-S v1.0.0, corrected to them), in the DFT code, 6 runs (101 atoms): 68 to 344 s each on 8 vCPUs (AMD EPYC, AMD EPYC 9755, Intel Xeon).", "r²SCAN+rVV10 points that relax a cluster (first steps chosen on PET-OMat-S v1.0.0, corrected to them), in the DFT code (101 atoms): 37 s on 8 vCPUs (AMD EPYC).", "r²SCAN+rVV10 points that relax a cluster, in the DFT code, 2 runs (101 atoms): 31 to 41 s each on 8 vCPUs (AMD EPYC, Intel Xeon).", "r²SCAN+rVV10 points that relax a cluster, with the search for lower states (first steps chosen on PET-OMat-S v1.0.0, corrected to them), in the DFT code (101 atoms): 196 s on 16 vCPUs (Intel Xeon).", "r²SCAN+rVV10 points that relax a cluster, with the search for lower states, in the DFT code, 2 runs (101 atoms): 135 to 306 s each on 16 vCPUs (AMD EPYC, Intel Xeon).", "PBEsol points that relax a cluster, with the search for lower states (first steps chosen on PET-OMat-S v1.0.0, corrected to them), in the DFT code (101 atoms): 110 s on 16 vCPUs (AMD EPYC).", "rev-vdW-DF2 points that relax a cluster, with the search for lower states (first steps chosen on PET-OMat-S v1.0.0, corrected to them), in the DFT code (101 atoms): 347 s on 16 vCPUs (Intel Xeon).", "r²SCAN+rVV10 single points of a cluster lifted off its slab, with the search for lower states, in the DFT code, 2 runs (5 atoms): 53 to 200 s each on 8 vCPUs (AMD EPYC, Intel Xeon).", "PBEsol points that relax a cluster, with the search for lower states, in the DFT code (101 atoms): 53 s on 16 vCPUs (AMD EPYC).", "rev-vdW-DF2 points that relax a cluster, with the search for lower states, in the DFT code (101 atoms): 167 s on 16 vCPUs (Intel Xeon)."]}